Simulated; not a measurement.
{"formula": "LaAg3In2", "space_group": "Cmmm", "property": "orbital make-up of the electronic states", "method": {"name": "r²SCAN, with Löwdin's projections of the states", "program": "our DFT code", "known_error": "In our tests on 61 crystals, our DFT code and VASP agreed within 0.05 eV on a centre and 1 point on a share nine times in ten, but another choice of orbitals often changes a share by 10 to 60% of itself, and typically moves a centre by 0.1 eV, or by 0.3 for an early metal's d and 0.7 for a metal's p."}, "notes": ["Our DFT code projects the states on free atoms' orbitals, made orthogonal by Löwdin's method, and our own script averages over energy, so counts and shares are approximate.", "A shell's centre is the mean energy of the middle 80% of its filled states, over all its element's atoms, and its marks are the means around their 10% and 90% points. Its count includes its share of the bonds, so a formally empty shell has one too.", "Energies are from the Fermi level, and states are counted down to −12 eV, or −17 for La 5d, In 5s and In 5p. A shell may have gaps between its marks, so its centre is a mean and needn't be a level. Weight in a distant band can pull a mark far out, and the centre too.", "Densities of states are of both spins, and are converged to about 5%, except beside narrow peaks and in dips. Those at the Fermi level are averaged over about 0.1 eV, so beside a steep edge they take in its tail.", "The rest of the states lies in shells that aren't named, such as most elements' outer s, or in no orbital, as between the atoms. Most metals' empty p shells aren't projected on, so their neighbours' counts and shares take in part of that weight.", "The d shell of La is wide enough to take in part of the neighbours' states, so its weight in the filled states and at the Fermi level can be too high.", "The f shell of La is empty in the free atom, so its count is mixed in from other states, and its weight in the filled states and at the Fermi level depends much on the projection.", "These states are calculated without spin–orbit coupling, which would split In 5p."], "structure": {"cell": {"a": 5.901, "b": 9.803, "c": 4.701}, "sites": [["La", "2a", 0, 0, 0], ["Ag", "2c", 0.5, 0, 0.5], ["Ag", "4i", 0, 0.3398, 0], ["In", "4f", 0.25, 0.25, 0.5]], "relaxed_in": "r²SCAN", "starting_structure": "a guess, made by putting other elements into another crystal's structure, and relaxing or resizing it with learned potentials"}, "values": {"filled_shells": {"La 5d": {"electrons_per_atom": 2.2, "centre_eV": -1.94, "lower_mark_eV": -6.0, "upper_mark_eV": -0.3}, "La 4f": {"electrons_per_atom": 0.1, "centre_eV": -1.58, "lower_mark_eV": -5.4, "upper_mark_eV": -0.1}, "Ag 4d": {"electrons_per_atom": 9.8, "centre_eV": -5.12, "lower_mark_eV": -6.0, "upper_mark_eV": -4.2}, "In 5s": {"electrons_per_atom": 1.2, "centre_eV": -6.01, "lower_mark_eV": -8.3, "upper_mark_eV": -1.8}, "In 5p": {"electrons_per_atom": 2.5, "centre_eV": -2.78, "lower_mark_eV": -6.5, "upper_mark_eV": -0.5}}, "states_at_the_fermi_level_per_eV_per_atom": 0.4, "mean_states_per_eV_per_atom_in_ranges_from_the_fermi_level": {"−1.5 to 0 eV": 0.47, "−0.3 to 0 eV": 0.44, "0 to 0.3 eV": 0.39, "0 to 1.5 eV": 0.46}, "shares_at_the_fermi_level_percent": {"In 5p": 35, "La 5d": 34, "Ag 4d": 6, "La 4f": 5, "In 5s": 4, "the rest": 17}, "states_at_the_fermi_level_per_eV_per_atom_of_its_element": {"La 5d": 0.82, "La 4f": 0.11, "Ag 4d": 0.045, "In 5s": 0.044, "In 5p": 0.43}}, "ground_state": {"method": "r²SCAN", "program": "our DFT code", "energy_above_hull_meV_per_atom": 4, "magnetic_order": "none"}, "notes_on_the_results": {"notes": ["Within 1.5 eV of the Fermi level the density of states, per eV and atom and averaged over about 0.1 eV, is highest (1.46) at the upper end of that range. Within 1.5 eV of the Fermi level it is lowest (0.33) at +0.90 eV."]}, "run_times": {"this_property": ["Our DFT code, r²SCAN single point with density of states (6 atoms, 392 k-points, 2,366-point k-mesh for the density of states): 17 s on 16 vCPUs (AMD EPYC)."]}}